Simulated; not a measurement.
{"material": "R-3m Sr₂NBr(10-14) on P-4m2 AlInP₂(100) [zincblende (110)]", "family": "junctions of semiconductors and insulators", "design": {"substrate": "AlInP2", "film": "Sr2NBr", "fit": 1}, "method": "One abrupt interface between two stoichiometric slabs in vacuum, at 0 K, with the film strained to the substrate. Indices are on the axes of each space group's standard setting. Each crystal was relaxed beforehand in r²SCAN+rVV10 in VASP. The learned potential PET-MAD ranked its faces and endings, and with D3 chose the arrangement, and but for magnetic metals and some other magnets set the film's thinning and inner displacements and each slab's far face, which DFT holds as they are. r²SCAN+rVV10 in our DFT code (PAW, 480 eV, dipole correction) relaxed up to 6 Å on each side of the interface, and the same atoms of each slab alone, for up to three pairs of endings. The values are those of the pair with the highest work of separation less the cost of its two cuts, which is the potential's less what the bare slabs gain in DFT. Band edges are those of the unstrained bulk crystals in HSE06, plus any spin–orbit shift from r²SCAN in VASP, lined up by the atoms' potentials in each slab's middle, and followed to the interface along any field there.", "check_against_measurements": {"summary": "The valence offsets were compared with published measurements on 103 pairs, whatever face was measured, and the conduction offsets on 40, many of them derived from measured gaps. They were 0.91 and 0.93 eV off (root mean square). Half of the valence offsets were within 0.38 eV, but 19 missed by over 1 eV, and the worst by 3.9 eV. Sorted afterwards, those with a face that is said to be made neutral by a partly filled plane, or with a warning of a field, did no better than predicting no change, and those with a gap of over 6 eV were about 1.2 eV off. The work and the dipole are unchecked. About a fifth of the library was added after this comparison: most of its magnets, ordered alloys and semimetals, every crystal of over 24 atoms, and those with Pr, Nd or a noble gas.", "properties": {"valence offset": {"bar": "missed, with a mean error in a change of 0.92 eV, against a bar of 0.35 and 1.76 for predicting no change", "least_change_taken_as_resolved": "0.95 eV"}, "conduction offset": {"bar": "missed, with a mean error in a change of 0.70 eV, against a bar of 0.35 and 1.42 for predicting no change", "least_change_taken_as_resolved": "0.95 eV"}}}, "known_limit": "Our DFT code often warns that a k-mesh, which is shifted off Γ, lacks the crystal's symmetry. For 107 bulk crystals with that warning, the HSE06 gaps were within 0.1 eV of VASP's. Its effect on the slabs is untested.", "warnings": ["Under this face, AlInP₂'s ordered cell has planes with unlike shares of In and Al, where a random alloy's are alike. So its bare levels and the values belong to this ordering and ending, and needn't be the alloy's.", "AlInP₂ is a small ordered cell, which stands for a crystal whose mixed atoms are usually disordered. Its gap and band edges may differ from a random one's by a few tenths of an eV.", "Nothing tests how far the two crystals would react in time, or whether this interface could be grown. Other faces, endings or oxygen contents can give very different values."], "caution": "Some of these results are doubtful; see the notes after them.", "substrate": {"formula": "AlInP2", "space_group": "P-4m2", "lattice_lengths_A": [4.0, 4.0, 5.688], "face": "(100)", "cells_in_the_ending": 1, "outer_planes_before_relaxing": "AlP, InP at 2.0 Å", "on_the_relaxed_bare_face": "each element's outermost atom lies at a depth of 0.0 Å for P, 0.7 Å for Al and 2.1 Å for In", "hse06_gap_eV": 2.19, "r2scan_rvv10_gap_without_spin_orbit_coupling_eV": 1.84, "spin_orbit_coupling_included": true, "bare_ionisation_energy_eV": 5.96, "bare_electron_affinity_eV": 3.77}, "film": {"formula": "Sr2NBr", "space_group": "R-3m", "lattice_lengths_A": [3.923, 3.923, 21.849], "face": "(10-14)", "cells_in_the_ending": 1, "outer_planes_before_relaxing": "SrNBr, Sr at 0.5 Å, SrNBr at 3.1 Å", "on_the_relaxed_bare_face": "each element's outermost atom lies at a depth of 0.0 Å for Br, 0.1 Å for Sr and 0.5 Å for N", "note": "The lattice lengths are the unstrained crystal's, and the bare levels the strained film's.", "hse06_gap_eV": 2.88, "r2scan_rvv10_gap_without_spin_orbit_coupling_eV": 2.2, "spin_orbit_coupling_included": true, "bare_ionisation_energy_eV": 3.82, "bare_electron_affinity_eV": 0.95}, "fit": "2 cells of Sr₂NBr(10-14) on 3 of AlInP₂(100), with [1-210] along [010], in 68.2 Å² and 116 atoms; the film is strained by +1.9% and −0.5% in the plane and −0.1% along its normal", "values": {"valence_offset_eV": 0.23, "conduction_offset_eV": 0.92, "work_of_separation_J_per_m2": 1.4, "shortest_distance_across_A": 1.73, "interface_dipole_eV": -1.9, "alignment": "staggered (type II), with the lower conduction edge in AlInP₂ and the higher valence edge in Sr₂NBr"}, "standard_errors": {}, "definitions": {"valence_offset_eV": "The film's valence edge less the substrate's.", "conduction_offset_eV": "The film's conduction edge less the substrate's.", "work_of_separation_J_per_m2": "The energy to part the interface into two relaxed slabs, with the film still strained.", "shortest_distance_across_A": "The shortest distance between an atom of the substrate and one of the film.", "interface_dipole_eV": "How far joining raises the film's levels against the substrate's, from where a common vacuum level puts them."}, "search": ["the learned potential PET-MAD, with D3's dispersion, relaxed 32 placings of 2 pairs of endings, and has a work of separation of 1.41 J/m² for this one", "AlInP₂ ends, before relaxing and in one cell of its face, in AlP, InP at 2.0 Å", "Sr₂NBr ends, before relaxing and in one cell of its face, in SrNBr, Sr at 0.5 Å, SrNBr at 3.1 Å", "AlInP₂'s indices are on its ordered cell's axes, and its (100) is the (110) face of its parent zincblende"], "other_endings": ["in the same DFT with AlInP₂ ending in InP, AlP at 2.0 Å, which ranks 0.64 J/m² behind: valence offset +0.38 eV, conduction offset +1.07 eV, dipole −1.58 eV and work of separation 0.76 J/m², with a bare ionisation energy of 5.78 eV for AlInP₂ and N–In nearest across (its joined cell's furthest atom, of In, moved 0.62 Å)"], "bonding": "shortest distance across 1.73 Å (N–Al, the film's atom first); contacts within 1.17 times their covalent radii and 0.7 Å of both atoms' shortest: N–Al 2.9 per nm² at 1.73–1.86 Å, Sr–P 10.3 per nm² at 2.94–3.47 Å, Sr–In 1.5 per nm² at 3.25 Å", "structure": {"cell_A": [[4.0, 0.0, 0.0], [0.0, 17.064, 0.0], [0.0, 0.0, 51.84]], "symbols": "In P Al P In P Al P In P Al P In P Al P In P Al P In P Al P In P Al P In P Al P In P Al P In P Al P In P Al P In P Al P In P Al P In P Al P In P Al P Sr N Br Sr Sr N Br Sr Sr N Br Sr Sr N Br Sr Sr N Br Sr Sr N Br Sr Sr N Br Sr Sr N Br Sr Sr N Br Sr Sr N Br Sr Sr N Br Sr Sr N Br Sr Sr N Br Sr Sr N Br Sr", "substrate_atoms": 60, "positions_from_the_learned_potential_A": [[3.99, 16.64, 7.35], [1.99, 3.94, 6.77], [2.0, 2.82, 8.86], [4.0, 1.53, 8.91], [0.0, 17.05, 10.95], [2.0, 4.11, 10.9], [2.0, 2.84, 12.92], [0.0, 1.55, 12.92], [0.0, 0.0, 14.92], [2.0, 4.14, 14.92], [2.0, 2.84, 16.92], [0.0, 1.55, 16.92], [0.0, 0.0, 18.92], [2.0, 4.14, 18.92], [2.0, 2.94, 21.01], [4.0, 1.68, 20.82], [4.0, 0.04, 22.64], [2.0, 3.99, 23.22], [1.99, 2.3, 25.37], [4.0, 1.14, 24.89], [3.99, 5.27, 7.35], [1.99, 9.63, 6.77], [2.0, 8.51, 8.86], [4.0, 7.22, 8.91], [0.0, 5.67, 10.95], [2.0, 9.79, 10.9], [2.0, 8.53, 12.92], [0.0, 7.24, 12.92], [0.0, 5.69, 14.92], [2.0, 9.83, 14.92], [2.0, 8.53, 16.92], [0.0, 7.24, 16.92], [0.0, 5.69, 18.92], [2.0, 9.83, 18.92], [2.0, 8.45, 20.83], [0.0, 7.15, 20.98], [0.0, 5.54, 22.97], [1.99, 9.85, 22.74], [1.99, 8.19, 24.31], [3.99, 7.21, 25.02], [3.99, 10.95, 7.35], [1.99, 15.31, 6.77], [2.0, 14.2, 8.86], [4.0, 12.9, 8.91], [0.0, 11.36, 10.95], [2.0, 15.48, 10.9], [2.0, 14.22, 12.92], [0.0, 12.93, 12.92], [0.0, 11.38, 14.92], [2.0, 15.51, 14.92], [2.0, 14.22, 16.92], [0.0, 12.93, 16.92], [0.0, 11.38, 18.92], [2.0, 15.51, 18.92], [1.99, 14.23, 20.92], [3.99, 12.93, 20.94], [3.99, 11.39, 22.95], [1.99, 15.51, 22.88], [1.99, 11.47, 26.34], [4.0, 12.19, 25.33], [3.99, 7.37, 45.04], [1.99, 8.9, 44.64], [1.99, 4.7, 45.07], [3.99, 10.68, 44.59], [1.99, 9.1, 42.18], [3.99, 10.84, 41.99], [3.99, 6.53, 41.99], [2.0, 4.01, 41.76], [4.0, 10.91, 39.37], [2.0, 4.08, 39.11], [2.0, 8.35, 39.11], [0.0, 5.8, 38.85], [2.0, 4.16, 36.49], [0.0, 5.87, 36.23], [4.0, 10.14, 36.23], [2.0, 7.58, 35.97], [4.0, 5.94, 33.6], [2.0, 7.65, 33.35], [2.0, 3.39, 33.35], [0.0, 9.37, 33.09], [2.0, 7.73, 30.8], [4.0, 9.38, 30.55], [4.0, 5.09, 30.55], [2.0, 11.11, 30.11], [4.0, 9.11, 27.86], [2.0, 2.87, 27.14], [2.0, 6.61, 27.94], [4.0, 4.57, 26.82], [3.99, 15.9, 45.04], [1.99, 0.37, 44.64], [1.99, 13.24, 45.07], [3.99, 2.15, 44.59], [1.99, 0.57, 42.18], [3.99, 2.31, 41.99], [3.99, 15.06, 41.99], [2.0, 12.54, 41.76], [4.0, 2.37, 39.37], [2.0, 12.62, 39.11], [2.0, 16.88, 39.11], [0.0, 14.33, 38.85], [2.0, 12.69, 36.49], [0.0, 14.4, 36.23], [4.0, 1.6, 36.23], [2.0, 16.12, 35.97], [4.0, 14.48, 33.6], [2.0, 16.19, 33.35], [2.0, 11.92, 33.35], [0.0, 0.84, 33.09], [2.0, 16.24, 30.69], [3.99, 1.04, 30.4], [0.0, 13.77, 30.46], [2.0, 2.72, 30.22], [4.0, 1.09, 27.81], [2.0, 10.48, 27.77], [2.0, 15.65, 27.53], [3.99, 15.12, 25.18]], "relaxed_positions_A": [[3.99, 16.64, 7.35], [1.99, 3.94, 6.77], [2.0, 2.82, 8.86], [4.0, 1.53, 8.91], [0.0, 17.05, 10.95], [2.0, 4.11, 10.9], [2.0, 2.84, 12.92], [0.0, 1.55, 12.92], [0.0, 0.0, 14.92], [2.0, 4.14, 14.92], [2.0, 2.84, 16.92], [0.0, 1.55, 16.92], [0.0, 0.0, 18.92], [2.0, 4.14, 18.92], [2.0, 2.95, 21.02], [4.0, 1.68, 20.81], [4.0, 0.06, 22.65], [2.0, 3.99, 23.23], [2.0, 2.31, 25.42], [4.0, 1.16, 24.92], [3.99, 5.27, 7.35], [1.99, 9.63, 6.77], [2.0, 8.51, 8.86], [4.0, 7.22, 8.91], [0.0, 5.67, 10.95], [2.0, 9.79, 10.9], [2.0, 8.53, 12.92], [0.0, 7.24, 12.92], [0.0, 5.69, 14.92], [2.0, 9.83, 14.92], [2.0, 8.53, 16.92], [0.0, 7.24, 16.92], [0.0, 5.69, 18.92], [2.0, 9.83, 18.92], [2.0, 8.45, 20.85], [0.0, 7.15, 20.97], [0.0, 5.55, 22.99], [2.0, 9.84, 22.76], [2.0, 8.21, 24.38], [4.0, 7.19, 25.04], [3.99, 10.95, 7.35], [1.99, 15.31, 6.77], [2.0, 14.2, 8.86], [4.0, 12.9, 8.91], [0.0, 11.36, 10.95], [2.0, 15.48, 10.9], [2.0, 14.22, 12.92], [0.0, 12.93, 12.92], [0.0, 11.38, 14.92], [2.0, 15.51, 14.92], [2.0, 14.22, 16.92], [0.0, 12.93, 16.92], [0.0, 11.38, 18.92], [2.0, 15.51, 18.92], [2.0, 14.23, 20.94], [4.0, 12.92, 20.95], [4.0, 11.38, 22.96], [2.0, 15.52, 22.89], [2.0, 11.47, 26.37], [4.0, 12.19, 25.35], [3.99, 7.4, 45.06], [1.99, 8.93, 44.66], [1.99, 4.73, 45.09], [3.99, 10.71, 44.62], [1.99, 9.13, 42.2], [3.99, 10.87, 42.01], [3.99, 6.56, 42.01], [2.0, 4.04, 41.79], [4.0, 10.94, 39.39], [2.0, 4.12, 39.14], [2.0, 8.38, 39.14], [-0.0, 5.83, 38.87], [2.0, 4.19, 36.51], [-0.0, 5.9, 36.25], [4.0, 10.17, 36.25], [2.0, 7.61, 35.99], [4.0, 5.97, 33.63], [2.0, 7.69, 33.37], [2.0, 3.42, 33.37], [-0.0, 9.4, 33.11], [2.0, 7.74, 30.83], [4.0, 9.4, 30.57], [4.0, 5.09, 30.53], [2.0, 11.14, 30.14], [4.0, 9.11, 27.92], [2.0, 2.87, 27.19], [2.0, 6.65, 27.97], [4.0, 4.58, 26.93], [3.99, 15.93, 45.06], [1.99, 0.4, 44.66], [1.99, 13.27, 45.09], [3.99, 2.18, 44.62], [1.99, 0.6, 42.2], [3.99, 2.34, 42.01], [3.99, 15.09, 42.01], [2.0, 12.57, 41.79], [4.0, 2.4, 39.39], [2.0, 12.65, 39.14], [2.0, 16.91, 39.14], [-0.0, 14.36, 38.87], [2.0, 12.72, 36.51], [-0.0, 14.43, 36.25], [4.0, 1.63, 36.25], [2.0, 16.15, 35.99], [4.0, 14.51, 33.63], [2.0, 16.22, 33.37], [2.0, 11.95, 33.37], [-0.0, 0.87, 33.11], [2.0, 16.25, 30.74], [4.0, 1.05, 30.43], [-0.0, 13.78, 30.46], [2.0, 2.72, 30.27], [4.0, 1.09, 27.86], [2.0, 10.48, 27.79], [2.0, 15.66, 27.55], [4.0, 15.12, 25.21]], "largest_force_eV_per_A": 0.052}, "notes_on_the_results": {"warnings": ["The joined cell has rearranged, moving an atom of Al in AlInP₂ by 3.1 Å and an atom of Sr in Sr₂NBr by 3.0 Å, and another search could end elsewhere.", "The crystals have begun to react or mix, and the values include that. These atoms have lost at least half of their shortest bonds to their own crystal, and are bonded to the other: 1 Sr of Sr₂NBr (from N to P)."]}, "run_times": ["structure search with the learned potential PET-MAD and D3 (116 atoms): 197 s on 16 vCPUs (AMD EPYC).", "r²SCAN+rVV10 potentials and edges of a bulk crystal in our DFT code, 2 runs (4 atoms): 5 to 6 s each on 16 vCPUs (AMD EPYC, Intel Xeon).", "HSE06 band edges of a bulk crystal in our DFT code, 2 runs (4 atoms): 7 s each on 16 vCPUs (AMD EPYC).", "r²SCAN+rVV10 relaxation of a slab in our DFT code, 5 runs (56 to 116 atoms): 39 to 652 s each on 16 vCPUs (AMD EPYC, Intel Xeon).", "r²SCAN+rVV10 single point of a slab in our DFT code, 5 runs (56 to 116 atoms): 23 to 192 s each on 16 vCPUs (AMD EPYC, Intel Xeon)."]}